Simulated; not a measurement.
{"series": "On CoCl₂(10-14) with one added CoCl₂ unit, one Co atom takes one N₂H₄ after another", "what_changes": "their number", "about": "These values are gathered from the members' own records, and the series may have further members that aren't given here. A pair of members is compared in the methods that have both. The methods disagree on it if two put it in opposite orders, each by more than any stated margin, and it's otherwise too close to tell if one is within that margin. Signs are counted likewise. A percentage is null where the mean size is within the margin. Agreement between methods doesn't show that they're right.", "quantities": [{"quantity": "the energy to take up the last ligand, in eV", "methods_and_checks": ["A model of a step in thermal atomic layer etching. Materials and reagents are varied systematically, so this pair needn't be a known or workable etch. Each value is the energy of its equation's right side less the left, so a large positive one is a very unfavourable step. What isn't in square brackets is a gas. Each gas is the one written molecule, though some would condense or form dimers, as those of Al and Ga do strongly. Plane-wave PAW DFT, with no zero-point terms. Learned potentials proposed the structures, r²SCAN+rVV10 converged them, and any other method is a single point on those. RPBE has no dispersion term, so can put a state that dispersion binds, as it does a large adsorbed molecule, far too high. This sort of step hasn't been checked against measurements on surfaces. With two or more ligands on the atom, one search alone can miss a far lower form. "], "members": [{"member": "1", "note": "[surface] + N₂H₄ → [Co with 1 N₂H₄]. It starts from a rebuilt surface, 0.15 eV below the prepared one in r²SCAN+rVV10, in which the Co atom has moved 2.9 Å and has 4 Cl as neighbours. With 1 N₂H₄, the Co atom has moved 3.9 Å from its place in the rebuilt surface. HSE06-D3(BJ) and rev-vdW-DF2 are less sure here.", "r²SCAN+rVV10": -1.99, "HSE06-D3(BJ)": -2.08, "rev-vdW-DF2": -1.69, "RPBE": -1.22}, {"member": "2", "note": "[Co with 1 N₂H₄] + N₂H₄ → [Co with 2 N₂H₄]. It starts from a rebuilt surface, 0.15 eV below the prepared one in r²SCAN+rVV10, in which the Co atom has moved 2.9 Å and has 4 Cl as neighbours. With 1 N₂H₄, the Co atom has moved 3.9 Å from its place in the rebuilt surface. With 2 N₂H₄, the Co atom has moved 4.3 Å from its place in the rebuilt surface. HSE06-D3(BJ) and rev-vdW-DF2 are less sure here.", "r²SCAN+rVV10": -1.6, "HSE06-D3(BJ)": -1.48, "rev-vdW-DF2": -1.32, "RPBE": -0.49}], "agreement": {"margin": 0.03, "all methods but RPBE": {"on_each_member's_sign": {"agree": 2, "disagree": 0}, "on_each_pair's_order": {"agree": 1, "disagree": 0}}, "all methods": {"on_each_member's_sign": {"agree": 2, "disagree": 0}, "on_each_pair's_order": {"agree": 1, "disagree": 0}}, "HSE06-D3(BJ) against r²SCAN+rVV10": {"on_each_member's_sign": {"agree": 2, "disagree": 0}, "on_each_pair's_order": {"agree": 1, "disagree": 0}, "mean_difference": 0.015, "mean_absolute_difference_as_percent_of_the_mean_size": 5.8, "mean_absolute_difference_in_changes_between_members_as_percent_of_their_mean_size": 53.8}, "rev-vdW-DF2 against r²SCAN+rVV10": {"on_each_member's_sign": {"agree": 2, "disagree": 0}, "on_each_pair's_order": {"agree": 1, "disagree": 0}, "mean_difference": 0.29, "mean_absolute_difference_as_percent_of_the_mean_size": 16.2, "mean_absolute_difference_in_changes_between_members_as_percent_of_their_mean_size": 5.1}, "RPBE against r²SCAN+rVV10": {"on_each_member's_sign": {"agree": 2, "disagree": 0}, "on_each_pair's_order": {"agree": 1, "disagree": 0}, "mean_difference": 0.94, "mean_absolute_difference_as_percent_of_the_mean_size": 52.4, "mean_absolute_difference_in_changes_between_members_as_percent_of_their_mean_size": 87.2}}}, {"quantity": "the energy for the atom to leave with its ligands, in eV", "methods_and_checks": ["A model of a step in thermal atomic layer etching. Materials and reagents are varied systematically, so this pair needn't be a known or workable etch. Each value is the energy of its equation's right side less the left, so a large positive one is a very unfavourable step. What isn't in square brackets is a gas. Each gas is the one written molecule, though some would condense or form dimers, as those of Al and Ga do strongly. Plane-wave PAW DFT, with no zero-point terms. Learned potentials proposed the structures, r²SCAN+rVV10 converged them, and any other method is a single point on those. RPBE has no dispersion term, so can put a state that dispersion binds, as it does a large adsorbed molecule, far too high. This sort of step hasn't been checked against measurements on surfaces. With two or more ligands on the atom, one search alone can miss a far lower form. "], "members": [{"member": "1", "note": "[Co with 1 N₂H₄] → [vacancy] + CoCl₂(N₂H₄). It starts from a rebuilt surface, 0.15 eV below the prepared one in r²SCAN+rVV10, in which the Co atom has moved 2.9 Å and has 4 Cl as neighbours. With 1 N₂H₄, the Co atom has moved 3.9 Å from its place in the rebuilt surface. HSE06-D3(BJ) and rev-vdW-DF2 are less sure here.", "r²SCAN+rVV10": 2.22, "HSE06-D3(BJ)": 2.19, "rev-vdW-DF2": 1.92, "RPBE": 0.68}, {"member": "2", "note": "[Co with 2 N₂H₄] → [vacancy] + CoCl₂(N₂H₄)₂. It starts from a rebuilt surface, 0.15 eV below the prepared one in r²SCAN+rVV10, in which the Co atom has moved 2.9 Å and has 4 Cl as neighbours. With 2 N₂H₄, the Co atom has moved 4.3 Å from its place in the rebuilt surface. In r²SCAN+rVV10 another spin of CoCl₂(N₂H₄)₂ lies within 0.3 eV, which the other methods didn't calculate and may prefer. HSE06-D3(BJ) and rev-vdW-DF2 are less sure here.", "r²SCAN+rVV10": 2.47, "HSE06-D3(BJ)": 2.44, "rev-vdW-DF2": 2.1, "RPBE": 0.35, "ωB97M-V": 2.65}], "agreement": {"margin": 0.03, "all methods but RPBE": {"on_each_member's_sign": {"agree": 2, "disagree": 0}, "on_each_pair's_order": {"agree": 1, "disagree": 0}}, "all methods": {"on_each_member's_sign": {"agree": 2, "disagree": 0}, "on_each_pair's_order": {"agree": 0, "disagree": 1}}, "HSE06-D3(BJ) against r²SCAN+rVV10": {"on_each_member's_sign": {"agree": 2, "disagree": 0}, "on_each_pair's_order": {"agree": 1, "disagree": 0}, "mean_difference": -0.03, "mean_absolute_difference_as_percent_of_the_mean_size": 1.3, "mean_absolute_difference_in_changes_between_members_as_percent_of_their_mean_size": 0.0}, "rev-vdW-DF2 against r²SCAN+rVV10": {"on_each_member's_sign": {"agree": 2, "disagree": 0}, "on_each_pair's_order": {"agree": 1, "disagree": 0}, "mean_difference": -0.335, "mean_absolute_difference_as_percent_of_the_mean_size": 14.3, "mean_absolute_difference_in_changes_between_members_as_percent_of_their_mean_size": 28.0}, "RPBE against r²SCAN+rVV10": {"on_each_member's_sign": {"agree": 2, "disagree": 0}, "on_each_pair's_order": {"agree": 0, "disagree": 1}, "mean_difference": -1.83, "mean_absolute_difference_as_percent_of_the_mean_size": 78.0, "mean_absolute_difference_in_changes_between_members_as_percent_of_their_mean_size": 232.0}}}, {"quantity": "the energy of the whole removal from this site, in eV", "methods_and_checks": ["A model of a step in thermal atomic layer etching. Materials and reagents are varied systematically, so this pair needn't be a known or workable etch. Each value is the energy of its equation's right side less the left, so a large positive one is a very unfavourable step. What isn't in square brackets is a gas. Each gas is the one written molecule, though some would condense or form dimers, as those of Al and Ga do strongly. Plane-wave PAW DFT, with no zero-point terms. Learned potentials proposed the structures, r²SCAN+rVV10 converged them, and any other method is a single point on those. RPBE has no dispersion term, so can put a state that dispersion binds, as it does a large adsorbed molecule, far too high. This sort of step hasn't been checked against measurements on surfaces. With two or more ligands on the atom, one search alone can miss a far lower form. "], "members": [{"member": "1", "note": "[surface] + N₂H₄ → [vacancy] + CoCl₂(N₂H₄). It starts from a rebuilt surface, 0.15 eV below the prepared one in r²SCAN+rVV10, in which the Co atom has moved 2.9 Å and has 4 Cl as neighbours. HSE06-D3(BJ) and rev-vdW-DF2 are less sure here.", "r²SCAN+rVV10": 0.23, "HSE06-D3(BJ)": 0.11, "rev-vdW-DF2": 0.24, "RPBE": -0.54, "ωB97M-V": 0.09}, {"member": "2", "note": "[surface] + 2 N₂H₄ → [vacancy] + CoCl₂(N₂H₄)₂. It starts from a rebuilt surface, 0.15 eV below the prepared one in r²SCAN+rVV10, in which the Co atom has moved 2.9 Å and has 4 Cl as neighbours. In r²SCAN+rVV10 another spin of CoCl₂(N₂H₄)₂ lies within 0.3 eV, which the other methods didn't calculate and may prefer. HSE06-D3(BJ) and rev-vdW-DF2 are less sure here.", "r²SCAN+rVV10": -1.12, "HSE06-D3(BJ)": -1.12, "rev-vdW-DF2": -0.9, "RPBE": -1.36, "ωB97M-V": -1.16}], "agreement": {"margin": 0.03, "all methods but RPBE": {"on_each_member's_sign": {"agree": 2, "disagree": 0}, "on_each_pair's_order": {"agree": 1, "disagree": 0}}, "all methods": {"on_each_member's_sign": {"agree": 1, "disagree": 1}, "on_each_pair's_order": {"agree": 1, "disagree": 0}}, "HSE06-D3(BJ) against r²SCAN+rVV10": {"on_each_member's_sign": {"agree": 2, "disagree": 0}, "on_each_pair's_order": {"agree": 1, "disagree": 0}, "mean_difference": -0.06, "mean_absolute_difference_as_percent_of_the_mean_size": 8.9, "mean_absolute_difference_in_changes_between_members_as_percent_of_their_mean_size": 8.9}, "rev-vdW-DF2 against r²SCAN+rVV10": {"on_each_member's_sign": {"agree": 2, "disagree": 0}, "on_each_pair's_order": {"agree": 1, "disagree": 0}, "mean_difference": 0.115, "mean_absolute_difference_as_percent_of_the_mean_size": 17.0, "mean_absolute_difference_in_changes_between_members_as_percent_of_their_mean_size": 15.6}, "ωB97M-V against r²SCAN+rVV10": {"on_each_member's_sign": {"agree": 2, "disagree": 0}, "on_each_pair's_order": {"agree": 1, "disagree": 0}, "mean_difference": -0.09, "mean_absolute_difference_as_percent_of_the_mean_size": 13.3, "mean_absolute_difference_in_changes_between_members_as_percent_of_their_mean_size": 7.4}, "RPBE against r²SCAN+rVV10": {"on_each_member's_sign": {"agree": 1, "disagree": 1}, "on_each_pair's_order": {"agree": 1, "disagree": 0}, "mean_difference": -0.505, "mean_absolute_difference_as_percent_of_the_mean_size": 74.8, "mean_absolute_difference_in_changes_between_members_as_percent_of_their_mean_size": 39.3}}}, {"quantity": "the energy of the whole removal from the bulk crystal, in eV", "methods_and_checks": ["A model of a step in thermal atomic layer etching. Materials and reagents are varied systematically, so this pair needn't be a known or workable etch. Each value is the energy of its equation's right side less the left, so a large positive one is a very unfavourable step. What isn't in square brackets is a gas. Each gas is the one written molecule, though some would condense or form dimers, as those of Al and Ga do strongly. Plane-wave PAW DFT, with no zero-point terms. Learned potentials proposed the structures, r²SCAN+rVV10 converged them, and any other method is a single point on those. RPBE has no dispersion term, so can put a state that dispersion binds, as it does a large adsorbed molecule, far too high. This sort of step hasn't been checked against measurements on surfaces. With two or more ligands on the atom, one search alone can miss a far lower form. "], "members": [{"member": "1", "note": "[Co's share of the crystal] + N₂H₄ → CoCl₂(N₂H₄).", "r²SCAN+rVV10": 0.97, "HSE06-D3(BJ)": 1.08, "rev-vdW-DF2": 0.68, "RPBE": -0.14, "ωB97M-V": 1.13}, {"member": "2", "note": "[Co's share of the crystal] + 2 N₂H₄ → CoCl₂(N₂H₄)₂. In r²SCAN+rVV10 another spin of CoCl₂(N₂H₄)₂ lies within 0.3 eV, which the other methods didn't calculate and may prefer.", "r²SCAN+rVV10": -0.37, "HSE06-D3(BJ)": -0.15, "rev-vdW-DF2": -0.46, "RPBE": -0.96, "ωB97M-V": -0.12}], "agreement": {"margin": 0.03, "all methods but RPBE": {"on_each_member's_sign": {"agree": 2, "disagree": 0}, "on_each_pair's_order": {"agree": 1, "disagree": 0}}, "all methods": {"on_each_member's_sign": {"agree": 1, "disagree": 1}, "on_each_pair's_order": {"agree": 1, "disagree": 0}}, "HSE06-D3(BJ) against r²SCAN+rVV10": {"on_each_member's_sign": {"agree": 2, "disagree": 0}, "on_each_pair's_order": {"agree": 1, "disagree": 0}, "mean_difference": 0.165, "mean_absolute_difference_as_percent_of_the_mean_size": 24.6, "mean_absolute_difference_in_changes_between_members_as_percent_of_their_mean_size": 8.2}, "rev-vdW-DF2 against r²SCAN+rVV10": {"on_each_member's_sign": {"agree": 2, "disagree": 0}, "on_each_pair's_order": {"agree": 1, "disagree": 0}, "mean_difference": -0.19, "mean_absolute_difference_as_percent_of_the_mean_size": 28.4, "mean_absolute_difference_in_changes_between_members_as_percent_of_their_mean_size": 14.9}, "ωB97M-V against r²SCAN+rVV10": {"on_each_member's_sign": {"agree": 2, "disagree": 0}, "on_each_pair's_order": {"agree": 1, "disagree": 0}, "mean_difference": 0.205, "mean_absolute_difference_as_percent_of_the_mean_size": 30.6, "mean_absolute_difference_in_changes_between_members_as_percent_of_their_mean_size": 6.7}, "RPBE against r²SCAN+rVV10": {"on_each_member's_sign": {"agree": 1, "disagree": 1}, "on_each_pair's_order": {"agree": 1, "disagree": 0}, "mean_difference": -0.85, "mean_absolute_difference_as_percent_of_the_mean_size": 126.9, "mean_absolute_difference_in_changes_between_members_as_percent_of_their_mean_size": 38.8}}}]}